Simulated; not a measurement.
{"material": "Ruddlesden–Popper Ca₂ZrO₄, stress-free", "wanted": "its energy against competing phases", "series": ["Ruddlesden–Popper A₂ZrO₄, stress-free: A changes", "Ruddlesden–Popper Ca₂MO₄, stress-free: M changes", "Ruddlesden–Popper Caₙ₊₁ZrₙO₃ₙ₊₁, stress-free: n changes"], "method": "Plane-wave PAW DFT in VASP 6.6.1 (a patched build, r10), at 0 K and without spin, in a neutral periodic cell, Ca₈Zr₄O₁₆. It has a cutoff of 600 eV, mostly the GW potentials, a correction for Pulay stress, and 8 k-points, moved a quarter of a step off Γ. The learned potential PET-MAD searched for distortions from 34 shaken starts, and PBEsol relaxed its lowest minimum. Each functional relaxed the atoms and the lattice itself, and went on downhill wherever a vibration at Γ was unstable, alone or with a strain, whose stiffness was taken from the learned potential. So only distortions with this cell's period were tried. Each other phase has its own search and relaxations, in a cell and on a k-mesh of its own. HSE06's energies are for the r²SCAN+rVV10 structures, as PBEsol's on a fine k-mesh plus the hybrid's change from it on a coarse one.", "definitions": "A formula unit is that of the undoped host, Ca₂ZrO₄, with its share of any added or missing atoms. Energies have no zero-point or thermal part, and no surfaces. A cell's framework is the bonds of the cations on Zr's sites, up to 1.3 times each one's mean length. The cell counts as its phase while it keeps most of the ideal framework's bonds, gains few others, and keeps roughly its shape, so it may be tilted, distorted, or rebuilt around a dopant. Coordinations are Hoppe's effective ones. Other compounds of these elements, which weren't tried, may lie lower.", "known_errors": ["These energies have no check against measurements for such oxides.", "In four cases, finer k-meshes moved these energies by up to 1.5 meV per formula unit (6% of that difference), and HSE06's by up to 4 meV (1% of that one).", "The learned potential slightly favours polar forms. Of the first 135 cells that were searched again from another seed, two ended lower, by 1 and 4 meV per formula unit. "], "a_formula_unit_could_split_into": {"perovskite CaZrO₃": 1.0, "rock-salt CaO": 1.0}, "its energy over the compounds into which it could split, in meV per formula unit": {"r²SCAN+rVV10": 302.7, "PBEsol": 218.6, "LDA": 286.6, "HSE06": 193.5, "methods_agree_on_the_sign": "yes"}, "each_phase_in_r²SCAN+rVV10": {"Ruddlesden–Popper": {"space_group": "Pbca", "a_b_c_A": [4.05, 4.05, 11.768], "volume_per_formula_unit_A3": 96.5, "mean_bond_A_and_coordination": {"Ca": [2.352, 5.2], "Zr": [2.104, 6.0]}, "framework's_bonds": {"ideal": 24, "lost": 0, "new": 0}, "largest_shift_from_an_ideal_site_A": 0.65, "HSE06_gap_eV": 5.6}, "perovskite CaZrO₃": {"space_group": "Pnma", "a_b_c_A": [4.003, 4.003, 3.995], "volume_per_formula_unit_A3": 63.97, "mean_bond_A_and_coordination": {"Ca": [2.438, 6.3], "Zr": [2.098, 6.0]}, "framework's_bonds": {"ideal": 24, "lost": 0, "new": 0}, "largest_shift_from_an_ideal_site_A": 0.65, "HSE06_gap_eV": 5.68}, "rock-salt CaO": {"space_group": "Fm-3m", "a_b_c_A": [4.777, 4.777, 4.777], "volume_per_formula_unit_A3": 27.25, "mean_bond_A_and_coordination": {"Ca": [2.388, 6.0]}, "framework's_bonds": {"ideal": 48, "lost": 0, "new": 0}, "largest_shift_from_an_ideal_site_A": 0.0, "HSE06_gap_eV": 5.34}}, "run_times": ["a search with the learned potential PET-MAD, 3 runs (16 to 28 atoms): 34 to 101 s each on 16 vCPUs (AMD EPYC).", "PBEsol relaxation in VASP, 6 runs (16 to 28 atoms): 86 to 169 s each on 16 vCPUs (AMD EPYC, Intel Xeon).", "PBEsol forces on displaced atoms in VASP, 5 runs (16 to 28 atoms): 248 to 1,068 s each on 16 vCPUs (AMD EPYC, Intel Xeon).", "r²SCAN+rVV10 relaxation in VASP, 3 runs (16 to 28 atoms): 686 to 1,018 s each on 16 vCPUs (AMD EPYC).", "PBEsol permittivity and Born charges by perturbation theory in VASP, 4 runs (16 to 28 atoms): 528 to 1,826 s each on 16 vCPUs (AMD EPYC, Intel Xeon).", "r²SCAN+rVV10 forces on displaced atoms in VASP, 5 runs (16 to 28 atoms): 694 to 871 s each on 16 vCPUs (AMD EPYC).", "r²SCAN+rVV10 relaxation under constant forces in VASP (28 atoms): 1,096 s on 16 vCPUs (AMD EPYC).", "r²SCAN+rVV10 levels on a fine mesh in VASP (28 atoms): 404 s on 16 vCPUs (AMD EPYC).", "PBEsol relaxation under constant forces in VASP (28 atoms): 251 s on 16 vCPUs (AMD EPYC).", "PBEsol levels on a fine mesh in VASP, 4 runs (16 to 28 atoms): 126 to 245 s each on 16 vCPUs (AMD EPYC).", "LDA relaxation in VASP, 3 runs (16 to 28 atoms): 154 to 216 s each on 16 vCPUs (AMD EPYC).", "LDA forces on displaced atoms in VASP, 3 runs (16 to 28 atoms): 131 to 707 s each on 16 vCPUs (AMD EPYC).", "LDA permittivity and Born charges by perturbation theory in VASP (28 atoms): 1,074 s on 16 vCPUs (Intel Xeon).", "LDA relaxation under constant forces in VASP (28 atoms): 251 s on 16 vCPUs (AMD EPYC).", "LDA levels on a fine mesh in VASP (28 atoms): 172 s on 16 vCPUs (AMD EPYC).", "HSE06 single point in VASP, 3 runs (16 to 28 atoms): 238 to 881 s each on 32 vCPUs (AMD EPYC, Intel Xeon).", "dielectric-dependent hybrid single point in VASP (28 atoms): 1,054 s on 32 vCPUs (AMD EPYC).", "r²SCAN+rVV10 permittivity and Born charges in finite fields in VASP (28 atoms): 2,446 s on 32 vCPUs (AMD EPYC)."]}